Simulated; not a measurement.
{"series": "Paramagnetic pairs with Ge on a site of Si in 4H-SiC, at the charge -1", "what_changes": "its partner (a small v is a vacancy)", "about": "These values are gathered from the members' own records, and the series may have further members that aren't given here. A pair of members is compared in the methods that have both. The methods disagree on it if two put it in opposite orders, each by more than any stated margin, and it's otherwise too close to tell if one is within that margin. Signs are counted likewise. A percentage is null where the mean size is within the margin. Agreement between methods doesn't show that they're right.", "quantities": [{"quantity": "the principal hyperfine coupling of ¹³C, for the shell and along the axis where it's largest in HSE06, in MHz", "methods_and_checks": ["These are calculated by DFT in VASP, in HSE06, a dielectric-dependent PBE0, r²SCAN and PBEsol, all at HSE06's static structure, with no spin–orbit coupling. Even in the hybrids, a small isotropic part can be off by tens of per cent or more for that reason, as each record's tests on radicals show. Each cell has one k-point. For the same spin density a coupling goes as 1/S. Against measured couplings, HSE06's median error in size was 7% for nuclei other than transition-metal guests' own, which passed our check, and 39% for those, which missed it: d³ and d⁵ ions were too small, and the d⁷ and d⁸ ions of Co, Ni and Cu too large."], "members": [{"member": "Be_Si, S = 1/2", "note": "on the hexagonal site of Si and the hexagonal site of Si", "HSE06": 175.0, "DD-PBE0": 159.0, "r²SCAN": 207.0, "PBEsol": 125.0}, {"member": "v_C, S = 1/2", "note": "on the hexagonal site of C and the hexagonal site of Si", "HSE06": 56.6, "DD-PBE0": 55.1, "r²SCAN": 61.7, "PBEsol": 51.4}], "agreement": {"margin": 1.0, "all methods": {"on_each_member's_sign": {"agree": 2, "disagree": 0}, "on_each_pair's_order": {"agree": 1, "disagree": 0}}, "DD-PBE0 against HSE06": {"on_each_member's_sign": {"agree": 2, "disagree": 0}, "on_each_pair's_order": {"agree": 1, "disagree": 0}, "mean_difference": -8.75, "mean_absolute_difference_as_percent_of_the_mean_size": 7.6, "mean_absolute_difference_in_changes_between_members_as_percent_of_their_mean_size": 12.2}, "r²SCAN against HSE06": {"on_each_member's_sign": {"agree": 2, "disagree": 0}, "on_each_pair's_order": {"agree": 1, "disagree": 0}, "mean_difference": 18.6, "mean_absolute_difference_as_percent_of_the_mean_size": 16.0, "mean_absolute_difference_in_changes_between_members_as_percent_of_their_mean_size": 22.7}, "PBEsol against HSE06": {"on_each_member's_sign": {"agree": 2, "disagree": 0}, "on_each_pair's_order": {"agree": 1, "disagree": 0}, "mean_difference": -27.6, "mean_absolute_difference_as_percent_of_the_mean_size": 23.8, "mean_absolute_difference_in_changes_between_members_as_percent_of_their_mean_size": 37.8}}}, {"quantity": "the principal hyperfine coupling of ²⁹Si, for the shell and along the axis where it's largest in HSE06, in MHz", "methods_and_checks": ["These are calculated by DFT in VASP, in HSE06, a dielectric-dependent PBE0, r²SCAN and PBEsol, all at HSE06's static structure, with no spin–orbit coupling. Even in the hybrids, a small isotropic part can be off by tens of per cent or more for that reason, as each record's tests on radicals show. Each cell has one k-point. For the same spin density a coupling goes as 1/S. Against measured couplings, HSE06's median error in size was 7% for nuclei other than transition-metal guests' own, which passed our check, and 39% for those, which missed it: d³ and d⁵ ions were too small, and the d⁷ and d⁸ ions of Co, Ni and Cu too large."], "members": [{"member": "Be_Si, S = 1/2", "note": "on the hexagonal site of Si and the hexagonal site of Si. In PBEsol this coupling differs between the one k-point and a mesh by 15% of the larger.", "HSE06": 30.7, "DD-PBE0": 27.1, "r²SCAN": 28.7, "PBEsol": 19.1}, {"member": "v_C, S = 1/2", "note": "on the hexagonal site of C and the hexagonal site of Si", "HSE06": -532.0, "DD-PBE0": -507.0, "r²SCAN": -559.0, "PBEsol": -459.0}], "agreement": {"margin": 1.0, "all methods": {"on_each_member's_sign": {"agree": 2, "disagree": 0}, "on_each_pair's_order": {"agree": 1, "disagree": 0}}, "DD-PBE0 against HSE06": {"on_each_member's_sign": {"agree": 2, "disagree": 0}, "on_each_pair's_order": {"agree": 1, "disagree": 0}, "mean_difference": 10.7, "mean_absolute_difference_as_percent_of_the_mean_size": 5.1, "mean_absolute_difference_in_changes_between_members_as_percent_of_their_mean_size": 5.1}, "r²SCAN against HSE06": {"on_each_member's_sign": {"agree": 2, "disagree": 0}, "on_each_pair's_order": {"agree": 1, "disagree": 0}, "mean_difference": -14.5, "mean_absolute_difference_as_percent_of_the_mean_size": 5.2, "mean_absolute_difference_in_changes_between_members_as_percent_of_their_mean_size": 4.4}, "PBEsol against HSE06": {"on_each_member's_sign": {"agree": 2, "disagree": 0}, "on_each_pair's_order": {"agree": 1, "disagree": 0}, "mean_difference": 30.7, "mean_absolute_difference_as_percent_of_the_mean_size": 15.0, "mean_absolute_difference_in_changes_between_members_as_percent_of_their_mean_size": 15.0}}}]}